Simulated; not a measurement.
{"material": "amorphous Ge₃₀Sb₁₃Se₄₄.₅S₁₂.₅", "family": "chalcogenide glasses", "design": {"Ge": 30, "As": 0, "Sb": 13, "Si": 0, "Ga": 0, "chalcogens": {"Se": 78, "S": 22}}, "nominal_atomic_percent": {"Ge": 30, "Sb": 13, "Se": 44.46, "S": 12.54}, "method": "One small cell of this glass, which a learned potential quenched from the melt. r²SCAN-D3 in the DFT code relaxed the atoms without spin, in a cell whose volume the potential had set, and HSE06 was run on the result. A gap lies between a cell's highest filled and lowest empty levels at Γ. The gap without tail states leaves about four orbitals per hundred atoms out of each band. The formation energy is from the elements' crystals, with no correction. The quench is many orders of magnitude faster than any real melt's, and the glass has no hydrogen or pores, so a deposited film may be denser or lighter. This composition may crystallise or unmix when it is really melted. In tests r²SCAN-D3 lowered the potential's resting cells by 20 to 75 meV/atom, so the potential's structures are approximate.", "check_against_measurements": "None of these values has been checked against measurements.", "atoms_in_the_cell": {"Ge": 23, "S": 10, "Sb": 10, "Se": 35}, "shows_crystalline_order": false, "formation_energy_ev_per_atom": -0.185, "r2scan_gap_ev": 0.906, "r2scan_gap_without_tail_states_ev": 1.692, "hse06_gap_ev": 1.293, "hse06_gap_without_tail_states_ev": 2.141, "relaxation": {"converged": true, "steps": 17, "energy_change_ev": -3.099, "largest_force_left_ev_per_angstrom": 0.045}, "structure_from_the_learned_potential": {"cubic_cell_side_angstrom": 13.106, "positions_angstrom": {"Ge": [[4.019, 8.179, 12.248], [7.23, 9.215, 7.075], [4.869, 8.852, 2.621], [11.841, 12.167, 4.917], [8.915, 5.176, 2.328], [11.631, 5.983, 9.599], [10.438, 7.985, 2.374], [11.844, 9.791, 7.047], [5.342, 0.891, 10.276], [10.685, 7.692, 7.994], [5.539, 5.684, 6.049], [1.56, 10.108, 2.438], [3.353, 0.655, 0.31], [12.455, 10.489, 12.616], [12.767, 11.657, 9.663], [0.419, 1.383, 11.12], [6.638, 12.576, 0.646], [8.646, 12.266, 5.906], [6.968, 7.537, 0.73], [1.678, 6.433, 11.324], [9.103, 10.473, 13.09], [0.427, 4.872, 8.566], [6.46, 3.011, 7.4]], "S": [[11.73, 1.631, 1.283], [3.126, 6.278, 13.055], [7.725, 5.1, 0.383], [6.542, 11.234, 7.877], [6.086, 1.485, 5.82], [6.114, 7.906, 11.636], [10.928, 11.512, 0.744], [11.558, 9.916, 10.671], [7.658, 10.824, 1.648], [11.262, 1.008, 10.839]], "Sb": [[4.045, 11.05, 7.826], [0.32, 3.075, 0.301], [6.598, 2.966, 1.382], [5.539, 11.131, 4.107], [5.843, 11.582, 11.384], [11.575, 2.158, 3.643], [10.671, 2.264, 8.772], [2.676, 5.434, 2.893], [13.099, 6.573, 5.224], [3.674, 1.762, 6.152]], "Se": [[11.195, 5.614, 2.063], [2.557, 8.448, 10.408], [12.471, 6.596, 11.776], [0.433, 0.585, 4.478], [8.248, 7.155, 3.447], [7.26, 2.025, 9.402], [4.266, 4.125, 7.536], [5.072, 0.121, 2.353], [2.69, 8.093, 3.658], [10.746, 6.011, 6.234], [12.398, 9.889, 4.638], [10.954, 12.154, 7.206], [9.974, 4.392, 10.115], [0.851, 10.174, 8.097], [1.46, 6.647, 7.343], [3.814, 10.026, 0.695], [1.072, 4.24, 4.639], [13.014, 2.776, 7.599], [0.269, 8.736, 0.839], [8.436, 8.039, 8.757], [2.292, 2.322, 1.789], [2.059, 4.384, 10.217], [5.104, 5.031, 3.766], [4.438, 2.35, 11.913], [8.628, 9.847, 5.264], [8.322, 3.18, 3.391], [3.345, 11.736, 5.373], [8.395, 11.382, 11.014], [7.693, 4.888, 6.673], [3.559, 0.517, 8.593], [1.063, 12.064, 11.897], [9.401, 8.104, 13.038], [9.965, 13.003, 3.721], [8.167, 1.247, 0.243], [5.2, 8.04, 6.447]]}}, "structure_relaxed_by_dft": {"cubic_cell_side_angstrom": 13.106, "positions_angstrom": {"Ge": [[4.03, 8.018, 12.144], [7.676, 9.421, 7.113], [4.868, 7.981, 2.572], [11.943, 12.242, 4.901], [8.81, 5.366, 2.402], [11.526, 6.044, 9.651], [10.209, 8.279, 2.428], [12.164, 9.965, 7.142], [5.31, 0.681, 10.313], [10.931, 7.839, 7.996], [4.418, 5.449, 6.242], [1.938, 9.849, 2.325], [3.45, 0.417, 0.618], [12.73, 10.485, 12.651], [12.755, 11.97, 9.902], [0.718, 1.809, 11.185], [6.86, 12.788, 0.486], [8.776, 12.431, 5.864], [7.044, 7.584, 0.429], [1.506, 6.462, 11.36], [9.35, 10.641, 13.009], [0.252, 5.0, 8.45], [5.993, 2.83, 7.366]], "S": [[11.698, 2.167, 1.434], [3.071, 6.137, 12.952], [7.936, 5.3, 0.324], [6.609, 11.222, 7.939], [5.906, 1.202, 5.787], [6.033, 7.627, 11.349], [11.177, 11.66, 0.653], [11.795, 9.925, 10.732], [7.878, 11.071, 1.524], [11.566, 2.232, 11.332]], "Sb": [[4.302, 10.327, 7.749], [0.572, 3.251, 0.46], [6.524, 3.017, 1.315], [5.686, 10.089, 4.232], [6.073, 11.479, 11.414], [11.668, 2.432, 3.835], [10.636, 2.382, 9.102], [2.4, 5.181, 2.747], [12.716, 6.625, 4.913], [3.543, 0.898, 6.264]], "Se": [[11.119, 5.899, 2.259], [2.385, 8.503, 10.499], [12.281, 6.46, 11.864], [0.495, 0.678, 4.407], [8.096, 7.315, 3.471], [7.023, 2.011, 9.331], [3.641, 3.206, 7.636], [5.512, 0.525, 2.251], [2.507, 7.803, 3.703], [10.498, 6.326, 6.182], [12.658, 9.96, 4.765], [11.086, 12.27, 7.19], [9.587, 4.721, 9.572], [1.023, 10.716, 8.166], [1.134, 6.755, 7.114], [4.077, 9.693, 0.773], [0.688, 4.186, 4.588], [12.705, 2.89, 7.58], [0.306, 8.678, 0.934], [8.765, 8.344, 8.872], [2.477, 2.27, 1.913], [1.945, 4.537, 10.064], [4.635, 4.642, 3.921], [4.194, 2.026, 11.903], [9.027, 10.008, 5.297], [8.196, 3.305, 3.349], [3.45, 10.99, 5.357], [8.617, 11.576, 10.946], [6.845, 4.879, 6.757], [3.579, 12.916, 8.724], [1.263, 12.05, 11.873], [9.494, 8.264, 12.947], [10.071, 13.006, 3.704], [8.188, 1.563, 13.032], [5.793, 8.263, 6.157]]}}, "run_times": ["a learned potential's quench at 0.5 K/ps in LAMMPS, 4 melts to a run, 4 runs (399 to 400 atoms): 6,016 to 7,805 s each on 4 vCPUs (AMD EPYC).", "a learned potential's quench of 6 small cells in LAMMPS (79 atoms): 292 s on 4 vCPUs (AMD EPYC).", "r²SCAN-D3 relaxation, 6 runs (78 to 82 atoms): 146 to 505 s each on 16 vCPUs (AMD EPYC).", "r²SCAN-D3 single point, 6 runs (78 to 82 atoms): 10 to 22 s each on 16 vCPUs (AMD EPYC, Intel Xeon).", "HSE06 single point, 6 runs (78 to 82 atoms): 27 to 70 s each on 16 vCPUs (AMD EPYC, Intel Xeon)."]}